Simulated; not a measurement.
{"series": "Wet etching by H₃O⁺ (hydrolysis), with 1 further water molecule: Si(OH)₃ bound to SiH₃ through a bridge", "what_changes": "the bridge", "about": "These values are gathered from the members' own records, and the series may have further members that aren't given here. A pair of members is compared in the methods that have both. The methods disagree on it if two put it in opposite orders, each by more than any stated margin, and it's otherwise too close to tell if one is within that margin. Signs are counted likewise. A percentage is null where the mean size is within the margin. Agreement between methods doesn't show that they're right.", "quantities": [{"quantity": "the free-energy barrier at 25 °C, in kJ/mol, as the largest rise from the separate reactants, their complex or an intermediate", "methods_and_checks": ["Each cluster is a free molecule, whose name gives the bond that breaks after a dash, or as atoms 1 and 2 of its SMILES, and one step's rate isn't a film's etch rate. The functionals' values are def2-TZVPD single points by PySCF 2.15.1, in SMD water unless another continuum is named, on B3LYP-D4's structures, which a learned potential proposed, and with B3LYP-D4's vibrations. Any CCSD(T) is Psi4 1.11's DLPNO, with MP2's correction to the basis limit and ωB97M-V's solvation. The separate reactants are the cluster alone, and the etchant with its waters, each at 1 mol/L but for water, which is pure. Every method's barrier is along the path whose top is the lowest found by ωB97M-V, though it may start from a minimum beside that path, and every method's highest free energy is on that same path, which needn't be the lowest by the other methods. These calculations missed their check against measurements. ωB97M-V's barriers are 13 kJ/mol (17%) off on average for molecules in water, and order 49 of 53 clearly different pairs rightly, but its differences are about as far off as the measured ones are large. Against films' etch rates it's 27 kJ/mol (30%) off for Si, Ge and their compounds, and 44 (54%) too low for metals' oxides. It orders only 24 of 35 clear pairs of films rightly, and wrongly makes nitride faster than silica in dilute HF, and Ge slower than Si in H₂O₂.", "The continuum alone hydrates a small ion too weakly, so with few waters the separate reactants lie too high, by tens of kJ/mol where there are none, and the levels above them are too low. The barrier can still be much higher, with so little water to carry a proton or hydrate the group that leaves.", "Water's own path also runs in such a bath, so a barrier above water's doesn't mean that this etchant slows the step."], "agreement": {"margin": 4.0, "all methods": {"on_each_pair's_order": {"agree": 3, "disagree": 0}}, "PBE0-D3(BJ) against ωB97M-V": {"on_each_pair's_order": {"agree": 3, "disagree": 0}, "mean_difference": -0.933, "mean_absolute_difference_as_percent_of_the_mean_size": 5.9}, "r²SCAN-D4 against ωB97M-V": {"on_each_pair's_order": {"agree": 3, "disagree": 0}, "mean_difference": -3.3, "mean_absolute_difference_as_percent_of_the_mean_size": 7.7}, "LC-ωPBE-D3(BJ) against ωB97M-V": {"on_each_pair's_order": {"agree": 3, "disagree": 0}, "mean_difference": 1.73, "mean_absolute_difference_as_percent_of_the_mean_size": 2.2}, "CCSD(T) against ωB97M-V": {"on_each_pair's_order": {"agree": 3, "disagree": 0}, "mean_difference": 3.83, "mean_absolute_difference_as_percent_of_the_mean_size": 4.6}, "ωB97M-V in C-PCM against ωB97M-V": {"on_each_pair's_order": {"agree": 3, "disagree": 0}, "mean_difference": -7.23, "mean_absolute_difference_as_percent_of_the_mean_size": 8.6}}}, {"quantity": "the path's highest free energy above the separate reactants at 25 °C, in kJ/mol", "methods_and_checks": ["Each cluster is a free molecule, whose name gives the bond that breaks after a dash, or as atoms 1 and 2 of its SMILES, and one step's rate isn't a film's etch rate. The functionals' values are def2-TZVPD single points by PySCF 2.15.1, in SMD water unless another continuum is named, on B3LYP-D4's structures, which a learned potential proposed, and with B3LYP-D4's vibrations. Any CCSD(T) is Psi4 1.11's DLPNO, with MP2's correction to the basis limit and ωB97M-V's solvation. The separate reactants are the cluster alone, and the etchant with its waters, each at 1 mol/L but for water, which is pure. Every method's barrier is along the path whose top is the lowest found by ωB97M-V, though it may start from a minimum beside that path, and every method's highest free energy is on that same path, which needn't be the lowest by the other methods. These calculations missed their check against measurements. ωB97M-V's barriers are 13 kJ/mol (17%) off on average for molecules in water, and order 49 of 53 clearly different pairs rightly, but its differences are about as far off as the measured ones are large. Against films' etch rates it's 27 kJ/mol (30%) off for Si, Ge and their compounds, and 44 (54%) too low for metals' oxides. It orders only 24 of 35 clear pairs of films rightly, and wrongly makes nitride faster than silica in dilute HF, and Ge slower than Si in H₂O₂.", "The continuum alone hydrates a small ion too weakly, so with few waters the separate reactants lie too high, by tens of kJ/mol where there are none, and the levels above them are too low. The barrier can still be much higher, with so little water to carry a proton or hydrate the group that leaves.", "Water's own path also runs in such a bath, so a barrier above water's doesn't mean that this etchant slows the step."], "agreement": {"margin": 4.0, "all methods": {"on_each_pair's_order": {"agree": 3, "disagree": 0}}, "PBE0-D3(BJ) against ωB97M-V": {"on_each_pair's_order": {"agree": 3, "disagree": 0}, "mean_difference": -0.933, "mean_absolute_difference_as_percent_of_the_mean_size": 5.9}, "r²SCAN-D4 against ωB97M-V": {"on_each_pair's_order": {"agree": 3, "disagree": 0}, "mean_difference": -3.3, "mean_absolute_difference_as_percent_of_the_mean_size": 7.7}, "LC-ωPBE-D3(BJ) against ωB97M-V": {"on_each_pair's_order": {"agree": 3, "disagree": 0}, "mean_difference": 1.73, "mean_absolute_difference_as_percent_of_the_mean_size": 2.2}, "CCSD(T) against ωB97M-V": {"on_each_pair's_order": {"agree": 3, "disagree": 0}, "mean_difference": 3.83, "mean_absolute_difference_as_percent_of_the_mean_size": 4.6}, "ωB97M-V in C-PCM against ωB97M-V": {"on_each_pair's_order": {"agree": 3, "disagree": 0}, "mean_difference": -8.67, "mean_absolute_difference_as_percent_of_the_mean_size": 10.4}}}]}